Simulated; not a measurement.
{"property": "nucleation of a metal on a surface: a small cluster, flat against heaped", "metal": "Au", "atoms": 6, "substrate": "Ag(111)", "series": ["Au clusters on Ag(111), by the number of atoms", "Clusters of 6 atoms on Ag(111), by the metal", "Clusters of 6 Au atoms, by the substrate"], "slab": "The slab was cut from the bulk crystal, and its lowest 32 atoms are held. Its cell has 64 atoms.", "method": "Plane-wave PAW DFT, with a dipole correction, a 3×3 k-mesh and 0.15 eV of Gaussian smearing, from which the energies are extrapolated to none. r²SCAN+rVV10 (cutoff 450 eV) chose the structures. RPBE (420 eV) and PBEsol (420 eV) relaxed those again wherever they give a value, with no wider search. Each of these has its own lattice constant. In the DFT code each final energy had a search for lower electronic states with collinear spins, which doesn't try every magnetic order. There is no spin–orbit, zero-point or thermal term, and no vibrations were calculated. The free atom is in each method's lowest state, which needn't be the real atom's.", "search": "The learned potentials PET-MAD-S v1.6.0 and PET-OMat-S v1.0.0 (with D3) relaxed 200 random, grown and altered starts, and any that split or came within 4.3 Å of its periodic image was dropped. r²SCAN+rVV10 at 450 eV on a 2×2 k-mesh shifted off Γ began to relax 20 of their low structures, and went on with 7, of which 4 had the full settings. A potential also chose some of the relaxations' steps, but every structure here ends on DFT's own forces (at most 0.06 eV/Å, or 0.08 in the other relaxed methods).", "definitions": "A cluster is heaped if an atom sits on top of others, or stands over 1.2 Å above one and clearly further from the slab, so an upright one counts. Any other is called flat, and can be tilted, puckered or even three-dimensional. Either may be a saddle. One under which a bond of the slab has parted counts apart, as reacted. Reactions, alloying and defects weren't searched for. But for their difference, the energies are of the lower of flat and heaped, and a positive binding is a gain.", "known_errors": "This method missed our own marks against measurements. In r²SCAN+rVV10, dimers' binding on metals had a median error of 47% (0.09 eV; always guessing the measured median gives 34%), too strong in 6 of 14, with the right sign in 10 of 11 changes over 0.1 eV. Lone atoms' binding, nearly all on metals, had a median error of 26% (0.53 eV; always guessing the measured median gives 15%), too strong in 21 of 26, with the right sign in 48 of 62 changes over 0.1 eV. Whether the flat cluster of six is the lower gave the observed wetting in 50 of 59 pairs, and wrongly said 'wets' in 9 and 'does not wet' in 0, while guessing that metals alone are wetted gets 50. No nitride, silica or passivated face was among these. A search of twice the effort from another seed, on 25 random pairs of this sort, ended over 0.1 eV lower for 8 of 129 structures and as much higher for 1 (by at most 1.2 eV, or 11% of that one's binding against free atoms). It found 6 forms that the first hadn't, and missed 3. With a denser mesh (and a metal one layer thicker) or a wider sheet, the binding per atom of 12 clusters of four against free atoms moved by at most 0.09 eV (2%). Heaped less flat moved by at most 0.11 eV (10% of its mean size), but for one case whose new search missed the lowest heap, by 2.0 eV.", "doubts": ["Some of these results are doubtful; see the notes after them."], "energies_eV": {"heaped less flat, for the whole cluster (positive if flat is lower)": {"r²SCAN+rVV10": 0.4, "RPBE": 0.23, "PBEsol": 0.36}, "binding per atom, against lone adatoms": {"r²SCAN+rVV10": 0.31, "RPBE": 0.11, "PBEsol": 0.33}, "binding of the last atom, against a lone adatom": {"r²SCAN+rVV10": 0.53, "RPBE": 0.23, "PBEsol": 0.56}, "energy per atom over the bulk metal": {"r²SCAN+rVV10": 0.41, "RPBE": 0.22, "PBEsol": 0.42}, "binding per atom, against free atoms": {"r²SCAN+rVV10": 3.41, "RPBE": 2.24, "PBEsol": 3.32}, "binding against two clusters, of 4 and 2 atoms": {"r²SCAN+rVV10": 0.87, "RPBE": 0.43, "PBEsol": 0.91}, "binding against two clusters, of 3 and 3 atoms": {"r²SCAN+rVV10": 0.81, "RPBE": 0.24, "PBEsol": 0.89}}, "agreement_on_the_sign": {"heaped less flat, for the whole cluster (positive if flat is lower)": "all 3 methods agree", "binding per atom, against lone adatoms": "all 3 methods agree"}, "structures_in_r²SCAN+rVV10": {"surface_cell_ang": [[11.53, 0.0], [5.77, 9.99]], "flat": {"shape": "planar", "raised_atoms": 0, "distances_between_neighbours_ang": [2.75, 2.75, 2.75, 2.75, 2.75, 2.75, 2.84, 2.84, 2.84], "each_atom's_nearest_in_the_slab_ang": ["Ag 2.72, Ag 2.75, Ag 2.75", "Ag 2.79, Ag 2.87, Ag 2.88", "Ag 2.79, Ag 2.88, Ag 2.88", "Ag 2.72, Ag 2.75, Ag 2.75", "Ag 2.79, Ag 2.88, Ag 2.88", "Ag 2.72, Ag 2.75, Ag 2.75"], "heights_over_the_clean_slab's_highest_atom_but_H_ang": [2.12, 2.21, 2.21, 2.12, 2.22, 2.12], "largest_move_of_a_slab_atom_but_H_ang": 0.14, "bader_charge_e": -1.01, "atoms'_Hirshfeld_moments_muB": [0.0, 0.0, 0.0, 0.0, 0.0, 0.0], "moment_of_the_cell_muB": 0.0, "work_function_eV": 4.75, "binding_within_the_cluster_lifted_off_and_frozen_eV": 12.32, "binding_of_that_frozen_cluster_to_the_slab_eV": 8.13, "distance_to_its_periodic_image_ang": 6.0, "atoms_from_its_middle_ang": ["Au 2.75 1.59 -0.05", "Au -1.42 -0.82 0.05", "Au 0.00 1.64 0.05", "Au -2.75 1.59 -0.05", "Au 1.42 -0.82 0.05", "Au 0.00 -3.17 -0.05"], "nearest_slab_atoms_ang": ["Ag 1.44 0.83 -2.31", "Ag -1.44 0.83 -2.31", "Ag 0.00 -1.67 -2.31", "Ag 4.36 0.82 -2.13", "Ag -2.89 3.37 -2.13", "Ag 2.89 3.37 -2.13", "Ag 1.47 -4.19 -2.13", "Ag -1.47 -4.19 -2.13", "Ag -4.36 0.82 -2.13", "Ag -2.93 -1.69 -2.14", "Ag 0.00 3.38 -2.13", "Ag 2.93 -1.69 -2.13"]}, "heaped": {"shape": "three-dimensional", "raised_atoms": 1, "distances_between_neighbours_ang": [2.67, 2.73, 2.73, 2.79, 2.8, 2.81, 2.82, 2.82, 2.93, 2.94], "each_atom's_nearest_in_the_slab_ang": ["Ag 2.70, Ag 2.77, Ag 2.80", "Ag 2.70, Ag 2.76, Ag 2.80", "Ag 3.65", "Ag 2.70, Ag 2.77, Ag 2.77", "Ag 2.68, Ag 2.79, Ag 2.86", "Ag 2.68, Ag 2.79, Ag 2.86"], "heights_over_the_clean_slab's_highest_atom_but_H_ang": [2.14, 2.14, 3.4, 2.07, 2.16, 2.16], "largest_move_of_a_slab_atom_but_H_ang": 0.2, "bader_charge_e": -0.97, "atoms'_Hirshfeld_moments_muB": [0.0, 0.0, 0.0, 0.0, 0.0, 0.0], "moment_of_the_cell_muB": 0.0, "work_function_eV": 4.89, "binding_within_the_cluster_lifted_off_and_frozen_eV": 11.52, "binding_of_that_frozen_cluster_to_the_slab_eV": 8.54, "distance_to_its_periodic_image_ang": 6.7, "atoms_from_its_middle_ang": ["Au 2.37 0.25 -0.20", "Au 0.96 -2.18 -0.20", "Au -0.05 0.03 1.06", "Au -2.05 1.19 -0.27", "Au -1.82 -1.74 -0.19", "Au 0.60 2.45 -0.19"], "nearest_slab_atoms_ang": ["Ag -2.09 -0.44 -2.52", "Ag -0.66 2.03 -2.52", "Ag -3.57 2.06 -2.34", "Ag 3.82 -0.54 -2.34", "Ag 2.38 -3.04 -2.34", "Ag -0.59 -3.04 -2.32", "Ag 2.34 2.03 -2.32", "Ag 0.86 -0.50 -2.44", "Ag -3.44 -2.98 -2.19", "Ag 0.86 4.47 -2.19"]}}, "lone_adatom": {"binding_against_the_free_atom_eV": {"r²SCAN+rVV10": 3.1, "RPBE": 2.13, "PBEsol": 2.98}, "in_r²SCAN+rVV10": {"each_atom's_nearest_in_the_slab_ang": ["Ag 2.69, Ag 2.69, Ag 2.69"], "heights_over_the_clean_slab's_highest_atom_but_H_ang": [2.05], "largest_move_of_a_slab_atom_but_H_ang": 0.07, "bader_charge_e": -0.31, "atoms'_Hirshfeld_moments_muB": [0.0], "moment_of_the_cell_muB": 0.0, "work_function_eV": 4.52}}, "free_atom's_unpaired_electrons": {"r²SCAN+rVV10": 1.0, "RPBE": 1.0, "PBEsol": 1.0}, "bulk_metal_cohesive_energy_eV": {"r²SCAN+rVV10": 3.82, "RPBE": 2.46, "PBEsol": 3.73}, "clean_slab_in_r²SCAN+rVV10": {"work_function_eV": 4.53}, "other_runs": "Those of the lone adatom, the clean slab and the other references are in this pair's record of two atoms, and each smaller cluster's in its own.", "notes_on_the_results": {"doubts": ["With 4, 5 and 6 Au a learned potential gave a lower structure that came too near its periodic image, such as an endless chain, so a larger cell may hold a lower and longer shape."]}, "run_times": ["search for a cluster's structures on the learned potential PET-MAD-S v1.6.0 (70 atoms): 345 s on 8 vCPUs (Intel Xeon).", "search for a cluster's structures on the learned potential PET-OMat-S v1.0.0 (70 atoms): 233 s on 8 vCPUs (AMD EPYC).", "r²SCAN+rVV10 points of a first look at a cluster (first steps chosen on PET-MAD-S v1.6.0, corrected to them), in the DFT code, 13 runs (70 atoms): 96 to 547 s each on 8 vCPUs (AMD EPYC, AMD EPYC 9755, Intel Xeon).", "r²SCAN+rVV10 points of a first look at a cluster (first steps chosen on PET-OMat-S v1.0.0, corrected to them), in the DFT code, 7 runs (70 atoms): 105 to 221 s each on 8 vCPUs (AMD EPYC, AMD EPYC 9755, Intel Xeon).", "r²SCAN+rVV10 points that relax a cluster, with the search for lower states (first steps chosen on PET-MAD-S v1.6.0, corrected to them), in the DFT code, 2 runs (70 atoms): 723 to 969 s each on 16 vCPUs (Intel Xeon, Intel Xeon 6975P-C).", "r²SCAN+rVV10 points that relax a cluster, with the search for lower states (first steps chosen on PET-OMat-S v1.0.0, corrected to them), in the DFT code, 2 runs (70 atoms): 670 to 701 s each on 16 vCPUs (Intel Xeon, Intel Xeon 6975P-C).", "RPBE points that relax a cluster, with the search for lower states (first steps chosen on PET-MAD-S v1.6.0, corrected to them), in the DFT code (70 atoms): 262 s on 16 vCPUs (AMD EPYC).", "PBEsol points that relax a cluster, with the search for lower states (first steps chosen on PET-MAD-S v1.6.0, corrected to them), in the DFT code (70 atoms): 351 s on 16 vCPUs (Intel Xeon).", "r²SCAN+rVV10 single points of a cluster lifted off its slab, with the search for lower states, in the DFT code, 2 runs (6 atoms): 44 to 53 s each on 8 vCPUs (AMD EPYC 9755, Intel Xeon).", "RPBE points that relax a cluster, with the search for lower states (first steps chosen on PET-OMat-S v1.0.0, corrected to them), in the DFT code (70 atoms): 246 s on 16 vCPUs (AMD EPYC).", "PBEsol points that relax a cluster, with the search for lower states (first steps chosen on PET-OMat-S v1.0.0, corrected to them), in the DFT code (70 atoms): 302 s on 16 vCPUs (Intel Xeon)."]}